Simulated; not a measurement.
{"material": "amorphous As₃₈Ge₂₂Se₂₈.₄Te₁₁.₆", "family": "chalcogenide glasses", "design": {"Ge": 22, "As": 38, "Sb": 0, "Si": 0, "Ga": 0, "chalcogens": {"Se": 71, "Te": 29}}, "nominal_atomic_percent": {"As": 38, "Ge": 22, "Se": 28.4, "Te": 11.6}, "method": "One small cell of this glass, which a learned potential quenched from the melt. r²SCAN-D3 in the DFT code relaxed the atoms without spin, in a cell whose volume the potential had set, and HSE06 was run on the result. A gap lies between a cell's highest filled and lowest empty levels at Γ. The gap without tail states leaves about four orbitals per hundred atoms out of each band. The formation energy is from the elements' crystals, with no correction. The quench is many orders of magnitude faster than any real melt's, and the glass has no hydrogen or pores, so a deposited film may be denser or lighter. This composition may crystallise or unmix when it is really melted. In tests r²SCAN-D3 lowered the potential's resting cells by 20 to 75 meV/atom, so the potential's structures are approximate.", "check_against_measurements": "None of these values has been checked against measurements.", "atoms_in_the_cell": {"As": 30, "Ge": 17, "Se": 22, "Te": 9}, "shows_crystalline_order": false, "formation_energy_ev_per_atom": 0.005, "r2scan_gap_ev": 0.441, "r2scan_gap_without_tail_states_ev": 1.276, "hse06_gap_ev": 0.707, "hse06_gap_without_tail_states_ev": 1.637, "relaxation": {"converged": true, "steps": 14, "energy_change_ev": -2.176, "largest_force_left_ev_per_angstrom": 0.048}, "structure_from_the_learned_potential": {"cubic_cell_side_angstrom": 13.189, "positions_angstrom": {"As": [[9.83, 0.348, 7.83], [11.668, 10.335, 8.111], [7.94, 7.298, 2.304], [12.335, 1.306, 2.186], [2.493, 0.093, 7.52], [5.502, 11.741, 4.057], [4.304, 8.748, 2.335], [6.222, 8.157, 3.838], [3.244, 1.311, 9.567], [1.509, 11.579, 9.021], [5.49, 5.891, 10.751], [3.257, 9.876, 8.794], [0.942, 1.973, 10.257], [10.92, 1.065, 4.243], [2.692, 12.546, 10.967], [4.644, 11.099, 10.711], [9.81, 0.044, 10.334], [7.321, 10.238, 4.724], [12.724, 4.92, 11.854], [1.633, 6.544, 4.094], [9.581, 3.314, 0.248], [7.755, 3.559, 11.758], [1.032, 1.888, 3.727], [11.443, 2.774, 11.825], [9.786, 11.242, 6.767], [1.743, 3.832, 11.589], [13.081, 10.203, 11.444], [1.997, 11.93, 1.716], [12.698, 12.068, 1.689], [2.821, 0.843, 0.598]], "Ge": [[5.967, 11.919, 8.811], [8.484, 5.754, 4.132], [8.839, 0.513, 3.074], [5.557, 4.731, 6.244], [2.489, 5.755, 6.304], [11.148, 11.76, 4.656], [7.61, 1.112, 10.914], [11.023, 5.645, 6.148], [6.292, 6.127, 0.886], [9.012, 10.918, 10.716], [12.212, 7.432, 0.897], [6.873, 6.556, 8.668], [6.167, 12.633, 12.111], [12.816, 2.876, 8.224], [10.799, 9.22, 11.099], [12.688, 7.341, 5.121], [2.647, 4.971, 9.555]], "Se": [[2.75, 2.65, 2.214], [8.937, 7.024, 6.091], [9.01, 1.032, 0.735], [6.192, 3.775, 0.413], [2.608, 8.762, 4.094], [10.49, 4.53, 4.0], [7.724, 10.913, 12.711], [4.033, 6.484, 1.54], [3.473, 3.567, 6.21], [10.875, 8.21, 8.912], [12.899, 5.152, 1.055], [6.688, 7.425, 12.111], [7.023, 4.179, 7.997], [3.408, 7.029, 10.579], [5.089, 0.021, 0.981], [12.375, 12.269, 12.491], [12.213, 0.503, 7.575], [6.603, 4.29, 4.154], [10.299, 7.486, 12.647], [7.645, 10.213, 8.835], [6.53, 1.031, 8.721], [0.896, 5.871, 8.091]], "Te": [[10.481, 3.534, 9.524], [4.379, 11.383, 6.759], [4.741, 7.194, 6.84], [1.878, 12.646, 4.213], [11.364, 8.405, 3.146], [0.293, 9.562, 6.336], [6.671, 0.829, 4.501], [1.096, 8.772, 0.065], [9.069, 11.05, 2.879]]}}, "structure_relaxed_by_dft": {"cubic_cell_side_angstrom": 13.189, "positions_angstrom": {"As": [[9.832, 0.468, 8.011], [11.517, 10.483, 8.127], [7.948, 7.14, 2.115], [12.527, 1.354, 2.236], [2.271, 12.695, 7.569], [5.85, 11.793, 4.226], [4.33, 8.601, 2.12], [6.309, 8.133, 3.639], [2.993, 0.971, 9.418], [1.628, 10.864, 9.147], [4.963, 6.197, 10.664], [3.463, 9.209, 8.834], [0.814, 2.013, 9.998], [11.177, 1.219, 4.327], [2.654, 12.281, 11.012], [4.72, 11.001, 10.844], [9.82, 0.056, 10.469], [7.613, 10.08, 4.526], [12.714, 4.909, 11.819], [1.508, 6.671, 4.13], [9.562, 3.377, 0.095], [7.724, 3.526, 11.634], [1.263, 1.913, 3.706], [11.482, 2.758, 11.806], [9.473, 11.403, 6.964], [1.723, 3.865, 11.388], [12.931, 10.367, 11.548], [2.225, 12.083, 1.562], [12.939, 12.128, 1.713], [3.11, 0.93, 0.473]], "Ge": [[6.007, 11.795, 8.899], [8.499, 5.68, 4.069], [9.119, 0.612, 3.108], [5.595, 4.762, 6.3], [2.473, 5.903, 6.297], [11.061, 12.007, 5.143], [7.567, 1.056, 10.936], [10.837, 5.534, 6.381], [6.205, 5.976, 0.767], [8.972, 10.946, 10.888], [12.023, 7.367, 0.917], [6.555, 6.752, 8.782], [6.132, 12.586, 12.197], [12.864, 2.804, 7.864], [10.771, 9.191, 11.083], [12.518, 7.403, 5.229], [2.664, 5.187, 9.5]], "Se": [[2.87, 2.685, 2.139], [8.812, 6.967, 6.029], [9.143, 1.057, 0.749], [6.128, 3.62, 0.285], [2.536, 8.817, 3.815], [10.58, 4.481, 4.111], [7.771, 10.986, 12.941], [3.96, 6.311, 1.566], [3.457, 3.693, 6.172], [10.961, 8.225, 8.89], [12.944, 5.202, 1.052], [6.594, 7.359, 12.079], [6.867, 4.304, 8.216], [2.992, 7.596, 10.65], [5.346, 0.212, 1.115], [12.253, 12.442, 12.609], [12.278, 0.271, 7.696], [6.595, 4.241, 4.201], [10.16, 7.47, 12.594], [7.618, 10.016, 9.086], [6.63, 0.909, 8.674], [0.852, 5.994, 7.99]], "Te": [[10.708, 3.586, 9.404], [4.658, 11.337, 6.665], [4.745, 7.275, 6.695], [2.233, 12.71, 4.096], [10.997, 8.113, 3.169], [12.955, 10.11, 5.906], [7.029, 0.9, 4.649], [0.776, 8.909, 0.171], [9.563, 11.155, 2.942]]}}, "run_times": ["a learned potential's quench at 0.5 K/ps in LAMMPS, 4 melts to a run, 4 runs (399 to 400 atoms): 7,471 to 8,885 s each on 4 vCPUs (AMD EPYC).", "a learned potential's quench of 6 small cells in LAMMPS (78 atoms): 320 s on 4 vCPUs (AMD EPYC).", "r²SCAN-D3 relaxation, 6 runs (78 to 80 atoms): 127 to 554 s each on 16 vCPUs (AMD EPYC, Intel Xeon).", "r²SCAN-D3 single point, 6 runs (78 to 80 atoms): 9 to 18 s each on 16 vCPUs (AMD EPYC).", "HSE06 single point, 6 runs (78 to 80 atoms): 30 to 54 s each on 16 vCPUs (AMD EPYC, Intel Xeon)."]}